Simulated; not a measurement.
{"material": "P6₃/mmc Ti(0001) on I-42m Zr₃GeO₈(101)", "family": "metals on semiconductors and insulators", "design": {"substrate": "Zr3GeO8", "film": "Ti", "fit": 1}, "method": "One abrupt interface between two stoichiometric slabs in vacuum, at 0 K, with the film strained to the substrate. Indices are on the axes of each space group's standard setting. Each crystal was relaxed beforehand in r²SCAN+rVV10 in VASP. The learned potential PET-MAD ranked its faces and endings, and with D3 chose the arrangement, and but for magnetic metals and some other magnets set the film's thinning and inner displacements and each slab's far face, which DFT holds as they are. r²SCAN+rVV10 in our DFT code (PAW, 480 eV, dipole correction) relaxed up to 6 Å on each side of the interface, and the same atoms of each slab alone, for up to three pairs of endings. The values are those of the pair with the highest work of separation less the cost of its two cuts, which is the potential's less what the bare slabs gain in DFT. Band edges are those of the unstrained bulk crystals in HSE06, plus any spin–orbit shift from r²SCAN in VASP, lined up by the atoms' potentials in each slab's middle, and followed to the interface along any field there.", "check_against_measurements": {"summary": "The barriers were compared with published measurements on 249 pairs, whatever face was measured and with a pair's two barriers related by its measured gap, and were 0.45 eV off for electrons and 0.53 for holes (root mean square), with the largest misses on wide gaps. Their differences between two substrates under one metal beat predicting none, though for electrons only narrowly without the gaps of over 5 eV, but those between two metals on one substrate didn't: they were 0.44 eV off against 0.38, though 70% of those measured at 0.2 eV or more had the right sign. The works were compared with those of 62 pairs, mostly from liquid drops on ceramics or glass and then raised by 28% (the median by which the solid metals' calculated surface energies exceed their liquids' measured surface tensions), and were 0.76 J/m² too high on average, most of all on nitrides, SiC and diamond, and their differences were worse than predicting none (1.04 against 0.54 J/m²). The dipole is unchecked. Where two metals' barriers were calculated to differ by 0.65 eV or more, the measured difference was typically a third of that, so a ranking of metals is the calculation's, and may not hold in real contacts. The 25 electron barriers that were calculated at 0.6 eV or less, with 1.5 eV or more for holes, were 0.5 eV too low on average. About a fifth of the library was added after this comparison: most of its magnets, ordered alloys and semimetals, every crystal of over 24 atoms, and those with Pr, Nd or a noble gas. Eleven electron barriers with those metals, seven of them Cr's, were then 0.77 eV off, or 0.43 without Cr on BN, which was 2.2 eV too low. Three more were stopped unfinished.", "properties": {"electron barrier": {"bar": "missed, with an error in a change of substrate of 0.63 eV, against a bar of 0.40 and 1.31 for predicting no change", "least_change_taken_as_resolved": "0.65 eV"}, "hole barrier": {"bar": "missed, with an error in a change of substrate of 0.80 eV, against a bar of 0.40 and 1.71 for predicting no change", "least_change_taken_as_resolved": "0.8 eV"}}, "failed": {"a barrier's change between two metals on one substrate": "an error of 0.44 eV, against a bar of 0.40 and 0.38 for predicting no change", "work of separation": "an error in a change of 1.04 J/m², against a bar of 0.45 and 0.54 for predicting no change"}}, "known_limit": "Against measurements of liquid metals on crystals with a gap, this method's works of separation did worse than predicting no change. They are those of ideal, clean faces, and can be many times the measured ones, above all on diamond, SiC and nitrides. Our DFT code often warns that a k-mesh, which is shifted off Γ, lacks the crystal's symmetry. For 107 bulk crystals with that warning, the HSE06 gaps were within 0.1 eV of VASP's. Its effect on the slabs is untested.", "warnings": ["Nothing tests how far the two crystals would react in time, or whether this interface could be grown. Other faces, endings or oxygen contents can give very different values."], "caution": "Some of these results are doubtful; see the notes after them.", "substrate": {"formula": "Zr3GeO8", "space_group": "I-42m", "lattice_lengths_A": [5.009, 5.009, 10.454], "face": "(101)", "cells_in_the_ending": 1, "outer_planes_before_relaxing": "O, ZrO at 0.6 Å, ZrO at 1.5 Å, O at 1.8 Å (the cut goes through a plane of O₂, and leaves it partly filled, with O)", "on_the_relaxed_bare_face": "each element's outermost atom lies at a depth of 0.0 Å for O, 0.8 Å for Zr and 3.9 Å for Ge", "hse06_gap_eV": 5.72, "r2scan_rvv10_gap_without_spin_orbit_coupling_eV": 4.58, "spin_orbit_coupling_included": true, "bare_ionisation_energy_eV": 7.89, "bare_electron_affinity_eV": 2.17}, "film": {"formula": "Ti", "space_group": "P6_3/mmc", "lattice_lengths_A": [2.93, 2.93, 4.638], "face": "(0001)", "cells_in_the_ending": 1, "outer_planes_before_relaxing": "Ti, Ti at 2.3 Å", "note": "The lattice lengths are the unstrained crystal's, and the bare levels the strained film's.", "bare_work_function_eV": 4.74}, "fit": "8 cells of Ti(0001) on 2 of Zr₃GeO₈(101), with [1-100] along [010], in 58.1 Å² and 136 atoms; the film is strained by −1.1% and −1.3% in the plane and +0.8% along its normal", "values": {"electron_barrier_eV": 0.84, "hole_barrier_eV": 4.87, "work_of_separation_J_per_m2": 3.21, "shortest_distance_across_A": 2.01, "interface_dipole_eV": 1.73}, "standard_errors": {"work_of_separation_J_per_m2": 0.13, "electron_barrier_eV": 0.16, "hole_barrier_eV": 0.16, "interface_dipole_eV": 0.06, "shortest_distance_across_A": 0.01}, "definitions": {"electron_barrier_eV": "The substrate's conduction edge less the Fermi level.", "hole_barrier_eV": "The Fermi level less the substrate's valence edge.", "work_of_separation_J_per_m2": "The energy to part the interface into two relaxed slabs, with the film still strained.", "shortest_distance_across_A": "The shortest distance between an atom of the substrate and one of the film.", "interface_dipole_eV": "How far joining raises the film's levels against the substrate's, from where a common vacuum level puts them.", "standard_errors": "Rough allowances for tied endings, a field in a slab, charge in r²SCAN's bands or a semimetal's gap on the k-mesh. They aren't statistical, and leave out the method's own error."}, "search": ["the learned potential PET-MAD, with D3's dispersion, relaxed 48 placings of 3 pairs of endings, and has a work of separation of 3.77 J/m² for this one", "Zr₃GeO₈ ends, before relaxing and in one cell of its face, in O, ZrO at 0.6 Å, ZrO at 1.5 Å, O at 1.8 Å (the cut goes through a plane of O₂, and leaves it partly filled, with O)", "Ti ends, before relaxing and in one cell of its face, in Ti, Ti at 2.3 Å"], "other_endings": ["in the same DFT with Zr₃GeO₈ ending in ZrO, O at 0.3 Å, ZrO at 1.2 Å, O₂ at 1.8 Å, which ranks 0.08 J/m² behind: electron barrier 1.16 eV, hole barrier 4.55 eV, dipole +1.85 eV and work of separation 2.96 J/m², with a bare ionisation energy of 7.44 eV for Zr₃GeO₈ and Ti–O nearest across (its joined cell's furthest atom, of Ti, moved 0.68 Å)", "in the same DFT with Zr₃GeO₈ ending in ZrO, O₂ at 0.8 Å, Ge at 1.4 Å, O₂ at 2.0 Å, which ranks 0.26 J/m² behind: electron barrier 1.10 eV, hole barrier 4.61 eV, dipole +2.07 eV and work of separation 2.78 J/m², with a bare ionisation energy of 7.28 eV for Zr₃GeO₈ and Ti–O nearest across (its joined cell's furthest atom, of Ti, moved 0.77 Å)", "another pair of endings ties with the first, in this ranking or in the potential's alone, so its values could have come first"], "bonding": "shortest distance across 2.01 Å (Ti–O, the film's atom first); contacts within 1.17 times their covalent radii and 0.7 Å of both atoms' shortest: Ti–O 18.9 per nm² at 2.01–2.20 Å, Ti–Zr 3.4 per nm² at 2.60–2.83 Å", "structure": {"cell_A": [[5.009, 0.0, 0.0], [0.0, 11.592, 0.0], [0.0, 0.0, 43.2]], "symbols": "O Ge O O Zr O O Zr O O Zr O O Ge O O Zr O O Zr O O Zr O O Ge O O Zr O O Zr O O Zr O O Ge O O Zr O O Zr O O Zr O O Ge O O Zr O O Zr O O Zr O O Ge O O Zr O O Zr O O Zr O O Ge O O Zr O O Zr O O Zr O O Ge O O Zr O O Zr O O Zr O Ti Ti Ti Ti Ti Ti Ti Ti Ti Ti Ti Ti Ti Ti Ti Ti Ti Ti Ti Ti Ti Ti Ti Ti Ti Ti Ti Ti Ti Ti Ti Ti Ti Ti Ti Ti Ti Ti Ti Ti", "substrate_atoms": 96, "positions_from_the_learned_potential_A": [[1.06, 2.66, 7.3], [2.06, 3.69, 8.24], [1.58, 5.37, 8.43], [1.59, 0.33, 8.51], [0.09, 1.47, 8.85], [3.67, 3.43, 8.86], [1.11, 3.19, 9.81], [4.99, 5.17, 9.97], [3.52, 1.21, 10.27], [1.05, 0.8, 10.95], [2.56, 2.69, 11.24], [4.06, 4.0, 11.59], [1.45, 4.85, 11.79], [5.0, 0.37, 12.31], [3.94, 1.69, 12.87], [1.52, 2.54, 12.96], [0.0, 3.82, 13.44], [1.07, 0.0, 13.68], [0.99, 5.34, 14.4], [2.5, 1.47, 14.57], [3.49, 3.39, 14.74], [1.07, 2.93, 15.46], [2.5, 4.91, 15.7], [1.52, 0.39, 16.18], [3.94, 1.24, 16.27], [0.0, 2.55, 16.83], [3.94, 3.86, 17.39], [1.52, 4.7, 17.48], [2.5, 0.19, 17.96], [1.07, 2.17, 18.2], [3.49, 1.71, 18.92], [2.5, 3.63, 19.09], [3.49, 5.56, 19.26], [1.13, 5.14, 20.05], [5.0, 1.26, 20.18], [1.52, 2.54, 20.67], [3.93, 3.4, 20.79], [0.03, 4.67, 21.35], [1.55, 0.25, 21.97], [4.18, 1.16, 22.14], [2.54, 2.33, 22.39], [1.09, 4.18, 22.69], [3.49, 3.84, 23.45], [0.15, 0.02, 23.71], [1.48, 1.83, 24.11], [4.07, 1.45, 24.89], [0.12, 3.4, 24.63], [1.29, 5.22, 25.05], [3.57, 8.46, 7.3], [4.56, 9.49, 8.24], [4.09, 11.17, 8.43], [4.09, 6.12, 8.51], [2.6, 7.27, 8.85], [1.16, 9.22, 8.86], [3.62, 8.99, 9.81], [2.49, 10.97, 9.97], [1.02, 7.01, 10.27], [3.55, 6.6, 10.95], [0.06, 8.49, 11.24], [1.56, 9.8, 11.59], [3.95, 10.65, 11.79], [2.49, 6.17, 12.31], [1.44, 7.49, 12.87], [4.02, 8.34, 12.96], [2.5, 9.62, 13.44], [3.57, 5.8, 13.68], [3.49, 11.14, 14.4], [0.0, 7.26, 14.57], [0.99, 9.19, 14.74], [3.57, 8.73, 15.46], [0.0, 10.7, 15.7], [4.02, 6.19, 16.18], [1.44, 7.04, 16.27], [2.5, 8.35, 16.83], [1.44, 9.65, 17.39], [4.02, 10.5, 17.48], [0.0, 5.99, 17.96], [3.57, 7.96, 18.2], [0.99, 7.5, 18.92], [0.0, 9.43, 19.09], [0.99, 11.35, 19.26], [3.62, 10.93, 20.06], [2.49, 7.04, 20.19], [3.98, 8.38, 20.68], [1.41, 9.21, 20.83], [2.52, 10.49, 21.37], [4.03, 6.03, 21.86], [1.61, 6.95, 22.21], [4.99, 8.15, 22.4], [3.58, 10.06, 22.76], [0.94, 9.62, 23.5], [2.69, 5.72, 23.61], [3.78, 7.52, 23.96], [1.23, 7.82, 25.59], [2.63, 9.2, 24.56], [4.06, 10.5, 25.42], [2.53, 4.83, 35.9], [1.69, 3.38, 33.71], [2.52, 4.83, 31.33], [1.87, 3.39, 29.06], [2.53, 4.63, 26.57], [2.53, 7.73, 35.9], [1.69, 6.28, 33.71], [2.52, 7.73, 31.33], [1.56, 6.08, 28.88], [2.56, 7.64, 27.04], [0.02, 6.28, 35.9], [4.2, 4.83, 33.71], [0.02, 6.28, 31.33], [4.07, 5.06, 29.0], [0.02, 6.24, 26.26], [2.53, 10.62, 35.9], [1.69, 9.18, 33.71], [2.52, 10.63, 31.33], [1.71, 9.23, 29.06], [2.52, 10.82, 26.92], [0.02, 9.17, 35.9], [4.2, 7.73, 33.71], [0.02, 9.18, 31.33], [4.42, 7.77, 28.96], [0.17, 9.22, 26.58], [2.53, 1.93, 35.9], [1.69, 0.48, 33.71], [2.52, 1.94, 31.33], [1.48, 0.65, 28.97], [2.44, 1.87, 26.04], [0.02, 0.48, 35.9], [4.2, 10.63, 33.71], [0.02, 0.49, 31.33], [4.29, 10.56, 29.03], [4.9, 0.55, 26.59], [0.02, 3.38, 35.9], [4.2, 1.93, 33.71], [0.02, 3.38, 31.33], [3.96, 1.7, 28.95], [4.99, 3.33, 27.35]], "relaxed_positions_A": [[1.06, 2.66, 7.3], [2.06, 3.69, 8.24], [1.58, 5.37, 8.43], [1.59, 0.33, 8.51], [0.09, 1.47, 8.85], [3.67, 3.43, 8.86], [1.11, 3.19, 9.81], [4.99, 5.17, 9.97], [3.52, 1.21, 10.27], [1.05, 0.8, 10.95], [2.56, 2.69, 11.24], [4.06, 4.0, 11.59], [1.45, 4.85, 11.79], [5.0, 0.37, 12.31], [3.94, 1.69, 12.87], [1.52, 2.54, 12.96], [0.0, 3.82, 13.44], [1.07, 0.0, 13.68], [0.99, 5.34, 14.4], [2.5, 1.47, 14.57], [3.49, 3.39, 14.74], [1.07, 2.93, 15.46], [2.5, 4.91, 15.7], [1.52, 0.39, 16.18], [3.94, 1.24, 16.27], [0.0, 2.55, 16.83], [3.94, 3.86, 17.39], [1.52, 4.7, 17.48], [2.5, 0.19, 17.96], [1.07, 2.17, 18.2], [3.49, 1.71, 18.92], [2.5, 3.63, 19.09], [3.49, 5.56, 19.26], [1.11, 5.12, 20.02], [4.99, 1.27, 20.24], [1.53, 2.53, 20.66], [3.96, 3.39, 20.75], [0.03, 4.66, 21.35], [1.48, 0.25, 21.94], [4.13, 1.17, 22.12], [2.5, 2.36, 22.46], [1.1, 4.17, 22.67], [3.51, 3.85, 23.45], [0.07, -0.0, 23.71], [1.47, 1.82, 24.13], [4.0, 1.36, 24.83], [0.1, 3.38, 24.76], [1.29, 5.2, 25.04], [3.57, 8.46, 7.3], [4.56, 9.49, 8.24], [4.09, 11.17, 8.43], [4.09, 6.12, 8.51], [2.6, 7.27, 8.85], [1.16, 9.22, 8.86], [3.62, 8.99, 9.81], [2.49, 10.97, 9.97], [1.02, 7.01, 10.27], [3.55, 6.6, 10.95], [0.06, 8.49, 11.24], [1.56, 9.8, 11.59], [3.95, 10.65, 11.79], [2.49, 6.17, 12.31], [1.44, 7.49, 12.87], [4.02, 8.34, 12.96], [2.5, 9.62, 13.44], [3.57, 5.8, 13.68], [3.49, 11.14, 14.4], [0.0, 7.26, 14.57], [0.99, 9.19, 14.74], [3.57, 8.73, 15.46], [0.0, 10.7, 15.7], [4.02, 6.19, 16.18], [1.44, 7.04, 16.27], [2.5, 8.35, 16.83], [1.44, 9.65, 17.39], [4.02, 10.5, 17.48], [0.0, 5.99, 17.96], [3.57, 7.96, 18.2], [0.99, 7.5, 18.92], [0.0, 9.43, 19.09], [0.99, 11.35, 19.26], [3.59, 10.92, 20.03], [2.48, 7.03, 20.25], [3.98, 8.37, 20.67], [1.41, 9.22, 20.8], [2.5, 10.51, 21.36], [4.0, 6.01, 21.82], [1.58, 6.94, 22.17], [4.98, 8.17, 22.41], [3.56, 10.08, 22.73], [0.91, 9.62, 23.5], [2.67, 5.7, 23.63], [3.72, 7.55, 23.87], [1.19, 7.79, 25.57], [2.59, 9.17, 24.58], [4.07, 10.47, 25.43], [2.52, 4.79, 35.96], [1.69, 3.34, 33.77], [2.52, 4.8, 31.39], [1.87, 3.38, 29.14], [2.53, 4.65, 26.62], [2.52, 7.69, 35.96], [1.69, 6.24, 33.77], [2.52, 7.69, 31.39], [1.61, 6.11, 28.94], [2.56, 7.68, 27.03], [0.02, 6.24, 35.96], [4.19, 4.79, 33.77], [0.01, 6.24, 31.39], [4.12, 5.0, 29.05], [0.03, 6.26, 26.35], [2.52, 10.59, 35.96], [1.69, 9.14, 33.77], [2.52, 10.59, 31.39], [1.68, 9.16, 29.16], [2.58, 10.63, 27.0], [0.02, 9.14, 35.96], [4.19, 7.69, 33.77], [0.01, 9.14, 31.39], [4.38, 7.73, 28.97], [0.16, 9.21, 26.63], [2.52, 1.89, 35.96], [1.69, 0.44, 33.77], [2.52, 1.9, 31.39], [1.54, 0.6, 28.97], [2.44, 1.83, 26.1], [0.02, 0.44, 35.96], [4.19, 10.59, 33.77], [0.01, 0.45, 31.39], [4.31, 10.54, 29.08], [4.9, 0.53, 26.61], [0.02, 3.34, 35.96], [4.19, 1.89, 33.77], [0.01, 3.35, 31.39], [4.04, 1.69, 29.09], [5.01, 3.26, 27.36]], "largest_force_eV_per_A": 0.074}, "notes_on_the_results": {"warnings": ["Zr₃GeO₈'s bare levels, and so the dipole, are those of its partly filled plane, and may be far from a real surface's. So may the line-up, where the crystals hardly bond.", "The joined cell has rearranged, moving an atom of O in Zr₃GeO₈ by 1.2 Å, and another search could end elsewhere.", "The crystals have begun to react or mix, and the values include that. These atoms have lost at least half of their shortest bonds to their own crystal, and are bonded to the other: 1 O of Zr₃GeO₈ (from Zr to Ti)."]}, "run_times": ["structure search with the learned potential PET-MAD and D3 (136 atoms): 554 s on 16 vCPUs (AMD EPYC).", "r²SCAN+rVV10 potentials and edges of a bulk crystal in our DFT code (12 atoms): 9 s on 16 vCPUs (Intel Xeon).", "HSE06 band edges of a bulk crystal in our DFT code (12 atoms): 13 s on 16 vCPUs (AMD EPYC).", "r²SCAN+rVV10 relaxation of a slab in our DFT code, 7 runs (40 to 136 atoms): 31 to 704 s each on 16 vCPUs (AMD EPYC, Intel Xeon).", "r²SCAN+rVV10 single point of a slab in our DFT code, 7 runs (40 to 136 atoms): 15 to 379 s each on 16 vCPUs (AMD EPYC)."]}